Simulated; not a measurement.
{"property": "nucleation of a metal on a surface: a small cluster, flat against heaped", "metal": "Zn", "atoms": 2, "substrate": "4H-SiC(0001), with one H on each top Si atom", "series": ["Zn clusters on 4H-SiC(0001), with one H on each top Si atom, by the number of atoms", "Clusters of 2 atoms on 4H-SiC(0001), with one H on each top Si atom, by the metal", "Clusters of 2 Zn atoms, by the substrate"], "slab": "The slab was cut from the bulk crystal, with 4 bilayers and an H-capped back. The lowest bilayer and its H are held. Its cell has 120 atoms. It ends on a hexagonally stacked bilayer, which is one of this polytype's two sorts of terrace.", "method": "Plane-wave PAW DFT, with a dipole correction, a 2×2 k-mesh and 0.03 eV of Gaussian smearing, from which the energies are extrapolated to none. r²SCAN+rVV10 (cutoff 510 eV) chose the structures. PBEsol (510 eV) and rev-vdW-DF2 (510 eV) relaxed those again wherever they give a value, with no wider search. All are on r²SCAN+rVV10's lattice. HSE06+D3(BJ) (510 eV) gives single points on r²SCAN+rVV10's structures. In the DFT code each final energy had a search for lower electronic states with collinear spins, which doesn't try every magnetic order. There is no spin–orbit, zero-point or thermal term, and no vibrations were calculated. The free atom is in each method's lowest state, which needn't be the real atom's.", "search": "The learned potentials PET-MAD-S v1.6.0 and PET-OMat-S v1.0.0 (with D3) and a third one relaxed 350 random, grown and altered starts, and any that split or came within 4.3 Å of its periodic image was dropped. r²SCAN+rVV10 at 450 eV on a 1×1 k-mesh shifted off Γ began to relax 14 of their low structures, and went on with 8, of which 6 had the full settings. A potential also chose some of the relaxations' steps, but every structure here ends on DFT's own forces (at most 0.06 eV/Å, or 0.08 in the other relaxed methods).", "definitions": "A cluster is heaped if an atom sits on top of others, or stands over 1.2 Å above one and clearly further from the slab, so an upright one counts. Any other is called flat, and can be tilted, puckered or even three-dimensional. Either may be a saddle. One under which a bond of the slab has parted counts apart, as reacted. Reactions, alloying and defects weren't searched for. But for their difference, the energies are of the lower of flat and heaped, and a positive binding is a gain.", "known_errors": "This method missed our own marks against measurements. In r²SCAN+rVV10, dimers' binding on metals had a median error of 47% (0.09 eV; always guessing the measured median gives 34%), too strong in 6 of 14, with the right sign in 10 of 11 changes over 0.1 eV. Lone atoms' binding, nearly all on metals, had a median error of 26% (0.53 eV; always guessing the measured median gives 15%), too strong in 21 of 26, with the right sign in 48 of 62 changes over 0.1 eV. Whether the flat cluster of six is the lower gave the observed wetting in 50 of 59 pairs, and wrongly said 'wets' in 9 and 'does not wet' in 0, while guessing that metals alone are wetted gets 50. No nitride, silica or passivated face was among these. A search of twice the effort from another seed, on 25 random pairs of this sort, ended over 0.1 eV lower for 8 of 129 structures and as much higher for 1 (by at most 1.2 eV, or 11% of that one's binding against free atoms). It found 6 forms that the first hadn't, and missed 3. With a denser mesh (and a metal one layer thicker) or a wider sheet, the binding per atom of 12 clusters of four against free atoms moved by at most 0.09 eV (2%). Heaped less flat moved by at most 0.11 eV (10% of its mean size), but for one case whose new search missed the lowest heap, by 2.0 eV.", "doubts": ["Some of these results are doubtful; see the notes after them."], "energies_eV": {"binding per atom, against lone adatoms": {"r²SCAN+rVV10": 0.07, "PBEsol": 0.09, "rev-vdW-DF2": 0.02, "HSE06+D3(BJ)": 0.05}, "binding of the last atom, against a lone adatom": {"r²SCAN+rVV10": 0.14, "PBEsol": 0.17, "rev-vdW-DF2": 0.05, "HSE06+D3(BJ)": 0.11}, "energy per atom over the bulk metal": {"r²SCAN+rVV10": 1.53, "PBEsol": 1.45, "rev-vdW-DF2": 0.99}, "binding per atom, against free atoms": {"r²SCAN+rVV10": 0.16, "PBEsol": 0.13, "rev-vdW-DF2": 0.12, "HSE06+D3(BJ)": 0.29}}, "agreement_on_the_sign": {"binding per atom, against lone adatoms": "too close to tell, as a value is within 0.04 eV of zero"}, "forms_not_found": {"heaped": "Of the heaped structures that r²SCAN+rVV10 followed, 7 became flat."}, "structures_in_r²SCAN+rVV10": {"surface_cell_ang": [[10.65, 0.0], [-5.33, 9.22]], "flat": {"shape": "a line", "raised_atoms": 0, "distances_between_neighbours_ang": [2.86], "each_atom's_nearest_in_the_slab_ang": ["H 3.04, H 3.06, H 3.10", "H 3.01, H 3.05, H 3.18"], "heights_over_the_clean_slab's_highest_atom_but_H_ang": [4.0, 4.01], "largest_move_of_a_slab_atom_but_H_ang": 0.0, "bader_charge_e": 0.04, "atoms'_Hirshfeld_moments_muB": [0.0, 0.0], "moment_of_the_cell_muB": 0.0, "highest_filled_and_lowest_empty_level_on_the_mesh_from_the_vacuum_eV": [-5.26, -3.41], "binding_within_the_cluster_lifted_off_and_frozen_eV": 0.08, "binding_of_that_frozen_cluster_to_the_slab_eV": 0.24, "distance_to_its_periodic_image_ang": 8.3, "atoms_from_its_middle_ang": ["Zn -1.25 0.70 -0.01", "Zn 1.25 -0.70 0.01"], "nearest_slab_atoms_ang": ["H -0.41 -0.81 -2.51", "H 2.25 0.72 -2.51", "H -0.41 2.25 -2.51", "H -3.08 0.72 -2.51", "H 2.26 -2.35 -2.51"]}}, "states_in_HSE06+D3(BJ)": {"flat": {"moment_of_the_cell_muB": 0.0, "highest_filled_and_lowest_empty_level_on_the_mesh_from_the_vacuum_eV": [-5.27, -3.17]}, "clean slab": {"band_edges_from_the_vacuum_on_a_3x3_mesh_through_Gamma_eV": [-6.5, -3.08]}}, "lone_adatom": {"binding_against_the_free_atom_eV": {"r²SCAN+rVV10": 0.09, "PBEsol": 0.04, "rev-vdW-DF2": 0.09, "HSE06+D3(BJ)": 0.24}, "in_r²SCAN+rVV10": {"each_atom's_nearest_in_the_slab_ang": ["H 3.17, H 3.17, H 3.17"], "heights_over_the_clean_slab's_highest_atom_but_H_ang": [4.12], "largest_move_of_a_slab_atom_but_H_ang": 0.0, "bader_charge_e": 0.02, "atoms'_Hirshfeld_moments_muB": [0.0], "moment_of_the_cell_muB": 0.0, "highest_filled_and_lowest_empty_level_on_the_mesh_from_the_vacuum_eV": [-6.09, -3.37]}}, "free_atom's_unpaired_electrons": {"r²SCAN+rVV10": 0.0, "PBEsol": 0.0, "rev-vdW-DF2": 0.0, "HSE06+D3(BJ)": 0.0}, "bulk_metal_cohesive_energy_eV": {"r²SCAN+rVV10": 1.69, "PBEsol": 1.58, "rev-vdW-DF2": 1.1}, "clean_slab_in_r²SCAN+rVV10": {"band_edges_from_the_vacuum_on_a_3x3_mesh_through_Gamma_eV": [-6.13, -3.29]}, "notes_on_the_results": {"doubts": ["The lone adatom is only metastable. A separate search found one that stretches or opens a bond of the surface, and is more strongly bound by 0.19 eV in r²SCAN+rVV10 (68% of its binding) and 0.16 eV in PBEsol (79% of its binding)."]}, "run_times": ["relaxations with a learned potential, and not DFT, 4 runs (121 to 122 atoms): 1 to 8 s each on one shared H100.", "search for a cluster's structures on the learned potential PET-MAD-S v1.6.0, 2 runs (121 to 122 atoms): 101 to 272 s each on 8 vCPUs (AMD EPYC, Intel Xeon).", "search for a cluster's structures on the learned potential PET-OMat-S v1.0.0, 2 runs (121 to 122 atoms): 81 to 269 s each on 8 vCPUs (AMD EPYC, Intel Xeon).", "r²SCAN+rVV10 points of a first look at a cluster (first steps chosen on PET-MAD-S v1.6.0, corrected to them), in the DFT code, 11 runs (121 to 122 atoms): 17 to 25 s each on one H100.", "r²SCAN+rVV10 points of a first look at a cluster (first steps chosen on PET-OMat-S v1.0.0, corrected to them), in the DFT code, 10 runs (121 to 122 atoms): 15 to 27 s each on one H100.", "r²SCAN+rVV10 points that relax a cluster (first steps chosen on PET-OMat-S v1.0.0, corrected to them), in the DFT code, 5 runs (121 to 122 atoms): 13 to 15 s each on one H100.", "r²SCAN+rVV10 points that relax a cluster (first steps chosen on PET-MAD-S v1.6.0, corrected to them), in the DFT code, 5 runs (122 atoms): 15 s each on one H100.", "r²SCAN+rVV10 points that relax a cluster, with the search for lower states (first steps chosen on PET-MAD-S v1.6.0, corrected to them), in the DFT code, 6 runs (121 to 122 atoms): 22 to 44 s each on one H100.", "r²SCAN+rVV10 points that relax a cluster, with the search for lower states (first steps chosen on PET-OMat-S v1.0.0, corrected to them), in the DFT code, 2 runs (121 to 122 atoms): 18 to 39 s each on one H100.", "PBEsol points that relax a cluster, with the search for lower states (first steps chosen on PET-MAD-S v1.6.0, corrected to them), in the DFT code (122 atoms): 18 s on one H100.", "rev-vdW-DF2 points that relax a cluster, with the search for lower states (first steps chosen on PET-MAD-S v1.6.0, corrected to them), in the DFT code (122 atoms): 45 s on one H100.", "HSE06+D3(BJ) single point of a cluster on its slab, with the search for lower states, in the DFT code, 2 runs (121 to 122 atoms): 31 to 32 s each on one H100.", "r²SCAN+rVV10 single points of a cluster lifted off its slab, with the search for lower states, in the DFT code (2 atoms): 10 s on one H100.", "r²SCAN+rVV10 relaxation of a clean slab (120 atoms): 79 s on 16 vCPUs (AMD EPYC).", "test of whether clusters break a slab's bonds, on the learned potential PET-MAD-S v1.6.0 (124 atoms): 206 s on 4 vCPUs (AMD EPYC).", "test of whether clusters break a slab's bonds, on the learned potential PET-OMat-S v1.0.0 (124 atoms): 99 s on 4 vCPUs (Intel Xeon).", "drawing of a cluster's random starts, 14 runs (121 to 126 atoms): 2 to 6 s each on 4 vCPUs (AMD EPYC, Intel Xeon).", "r²SCAN+rVV10 points of a first look at a cluster, in the DFT code (121 atoms): 9 s on one H100.", "r²SCAN+rVV10 points that relax a cluster, with the search for lower states, in the DFT code (121 atoms): 15 s on one H100.", "PBEsol relaxation of a clean slab, 2 runs (120 atoms): 12 to 90 s each on 16 vCPUs (AMD EPYC).", "PBEsol points that relax a cluster, with the search for lower states, in the DFT code (121 atoms): 11 s on one H100.", "rev-vdW-DF2 relaxation of a clean slab, 2 runs (120 atoms): 23 to 136 s each on 16 vCPUs (AMD EPYC).", "rev-vdW-DF2 points that relax a cluster, with the search for lower states, in the DFT code (121 atoms): 13 s on one H100.", "r²SCAN+rVV10 single point of a clean slab, with the search for lower states, in the DFT code (120 atoms): 78 s on 16 vCPUs (AMD EPYC).", "r²SCAN+rVV10 states of a free atom in the DFT code (1 atoms): 29 s on 8 vCPUs (AMD EPYC).", "r²SCAN+rVV10 relaxation of a bulk metal in the DFT code (2 atoms): 12 s on 8 vCPUs (AMD EPYC).", "r²SCAN+rVV10 single point of a clean slab, for its band edges, in the DFT code (120 atoms): 10 s on one H200.", "PBEsol single point of a clean slab, with the search for lower states, in the DFT code (120 atoms): 57 s on 16 vCPUs (AMD EPYC).", "PBEsol states of a free atom in the DFT code (1 atoms): 13 s on 8 vCPUs (AMD EPYC).", "PBEsol relaxation of a bulk metal in the DFT code (2 atoms): 9 s on 8 vCPUs (AMD EPYC).", "rev-vdW-DF2 single point of a clean slab, with the search for lower states, in the DFT code (120 atoms): 67 s on 16 vCPUs (AMD EPYC).", "rev-vdW-DF2 states of a free atom in the DFT code (1 atoms): 20 s on 8 vCPUs (AMD EPYC).", "rev-vdW-DF2 relaxation of a bulk metal in the DFT code (2 atoms): 12 s on 8 vCPUs (AMD EPYC).", "HSE06+D3(BJ) single point of a clean slab, with the search for lower states, in the DFT code (120 atoms): 38 s on one H200.", "HSE06+D3(BJ) states of a free atom in the DFT code (1 atoms): 50 s on 8 vCPUs (AMD EPYC).", "HSE06+D3(BJ) single point of a clean slab, for its band edges, in the DFT code (120 atoms): 13 s on one H200."]}